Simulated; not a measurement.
{"series": "Adsorption of N on bare oxides", "what_changes": "the oxide", "about": "These values are gathered from the members' own records, and the series may have further members that aren't given here. A pair of members is compared in the methods that have both. The methods disagree on it if two put it in opposite orders, each by more than any stated margin, and it's otherwise too close to tell if one is within that margin. Signs are counted likewise. A percentage is null where the mean size is within the margin. Agreement between methods doesn't show that they're right.", "quantities": [{"quantity": "adsorption energy, in eV", "methods_and_checks": ["Plane-wave PAW DFT, with one adsorbate in a periodic slab's cell. A learned potential proposed the poses, r²SCAN+rVV10 relaxed the best, and the other functionals took its lowest structure, which they relaxed again on metals and left as it was elsewhere, so another form may be lower in them. Each value is for the lowest structure found in which the adsorbate stays whole, counted from the clean slab and the free adsorbate, and is negative for binding. A member that reacted in every start, or in effect in its lowest structure, is missing. Reactions weren't searched for and no barrier was calculated, so a member with no remark on a lower product may be only metastable too. Members can also differ in their cell, as each one's coverage shows, and unlike surfaces in their slab's thickness and in how fully they're ended."], "members": [{"member": "bare MgO(100)", "note": "0.7 per nm²; N bonded to the surface's Mg at 2.11 Å; its class is unchecked against measurements", "r²SCAN+rVV10": -0.93, "rev-vdW-DF2": -1.19, "RPBE-D3": -1.02, "HSE06-D3": -1.0, "ωB97M-V": -0.82}, {"member": "bare α-Al₂O₃(0001)", "note": "0.7 per nm²; N bonded to the surface's Al at 1.89 Å; its class is unchecked against measurements", "r²SCAN+rVV10": -0.99, "rev-vdW-DF2": -1.3, "RPBE-D3": -1.19, "HSE06-D3": -0.95, "ωB97M-V": -0.88}, {"member": "bare α-quartz SiO₂(0001), closed by siloxane bridges", "note": "0.7 per nm²; no bond to the surface; the search also met a lower product of a reaction, at -0.31 eV in r²SCAN+rVV10; its class is unchecked against measurements", "r²SCAN+rVV10": -0.07, "rev-vdW-DF2": -0.07, "RPBE-D3": -0.08, "HSE06-D3": -0.07, "ωB97M-V": -0.06}, {"member": "bare anatase TiO₂(101)", "note": "0.9 per nm²; N bonded to the surface's Ti at 1.96 Å; its class is unchecked against measurements", "r²SCAN+rVV10": -1.66, "rev-vdW-DF2": -2.01, "RPBE-D3": -1.83, "HSE06-D3": -1.68, "ωB97M-V": -1.36}, {"member": "bare NiO(100)", "note": "0.7 per nm²; N bonded to the surface's Ni at 1.87 Å, with 3 Ni–O bonds of the slab opened; its class is unchecked against measurements", "r²SCAN+rVV10": -2.48, "rev-vdW-DF2": -3.85, "RPBE-D3": -3.2, "HSE06-D3": -2.04}, {"member": "bare Cu₂O(111)", "note": "0.8 per nm²; N bonded to the surface's Cu at 1.77 Å; counted from a metastable form of the clean slab; its class is unchecked against measurements; its own record has a doubt", "r²SCAN+rVV10": -2.62, "rev-vdW-DF2": -2.82, "RPBE-D3": -2.59, "HSE06-D3": -1.75, "ωB97M-V": -1.31}, {"member": "bare wurtzite ZnO(10-10)", "note": "0.7 per nm²; N bonded to the surface's O at 1.33 Å, with 3 Zn–O bonds of the slab opened; its class is unchecked against measurements", "r²SCAN+rVV10": -1.86, "rev-vdW-DF2": -2.36, "RPBE-D3": -2.3, "HSE06-D3": -1.83, "ωB97M-V": -1.66}, {"member": "bare β-Ga₂O₃(010)", "note": "0.7 per nm²; N bonded to the surface's O at 1.33 Å, with 2 Ga–O bonds of the slab opened; counted from a metastable form of the clean slab; its class is unchecked against measurements", "r²SCAN+rVV10": -2.31, "rev-vdW-DF2": -2.69, "RPBE-D3": -2.49, "HSE06-D3": -2.37, "ωB97M-V": -2.16}, {"member": "bare bixbyite Y₂O₃(111)", "note": "0.5 per nm²; N bonded to the surface's Y at 2.35 Å; its class is unchecked against measurements", "r²SCAN+rVV10": -1.94, "rev-vdW-DF2": -2.21, "RPBE-D3": -1.99, "HSE06-D3": -2.0, "ωB97M-V": -1.83}, {"member": "bare monoclinic ZrO₂(-111)", "note": "0.8 per nm²; N bonded to the surface's Zr at 2.10 Å, with 1 Zr–O bond of the slab opened; its class is unchecked against measurements", "r²SCAN+rVV10": -2.07, "rev-vdW-DF2": -2.45, "RPBE-D3": -2.25, "HSE06-D3": -2.17, "ωB97M-V": -1.9}, {"member": "bare α-MoO₃(010)", "note": "0.8 per nm²; N bonded to the surface's Mo at 1.98 Å, with 1 Mo–O bond of the slab opened; the search also met a lower product of a reaction, at -2.78 eV in r²SCAN+rVV10; its class is unchecked against measurements", "r²SCAN+rVV10": -2.14, "rev-vdW-DF2": -2.51, "RPBE-D3": -2.24, "HSE06-D3": -2.16, "ωB97M-V": -1.94}, {"member": "bare bixbyite In₂O₃(111)", "note": "0.6 per nm²; N bonded to the surface's O at 1.25 Å, with 2 In–O bonds of the slab opened; on a denser k-mesh than usual; this state may have a partly filled band, so its energy may depend more than usual on the coverage; its class is unchecked against measurements; its own record has a doubt", "r²SCAN+rVV10": -2.29, "rev-vdW-DF2": -2.73, "RPBE-D3": -2.44}, {"member": "bare rutile SnO₂(110)", "note": "0.8 per nm²; N bonded to the surface's O at 1.31 Å; on a denser k-mesh than usual; this state may have a partly filled band, so its energy may depend more than usual on the coverage; the search also met a lower product of a reaction, at -2.12 eV in r²SCAN+rVV10; that product may have a partly filled band, so its energy may depend more than usual on the coverage; its class is unchecked against measurements; its own record has a doubt", "r²SCAN+rVV10": -1.73, "rev-vdW-DF2": -2.21, "RPBE-D3": -2.03}, {"member": "bare hexagonal La₂O₃(0001)", "note": "0.8 per nm²; N bonded to the surface's La at 2.43 Å, with 1 La–O bond of the slab opened; its class is unchecked against measurements", "r²SCAN+rVV10": -1.98, "rev-vdW-DF2": -2.31, "RPBE-D3": -2.06, "HSE06-D3": -2.08, "ωB97M-V": -1.85}, {"member": "bare monoclinic HfO₂(-111)", "note": "0.8 per nm²; N bonded to the surface's Hf at 2.07 Å, with 1 Hf–O bond of the slab opened; its class is unchecked against measurements", "r²SCAN+rVV10": -1.96, "rev-vdW-DF2": -2.31, "RPBE-D3": -2.12, "HSE06-D3": -2.05, "ωB97M-V": -1.81}, {"member": "bare monoclinic WO₃(001)", "note": "0.9 per nm²; N bonded to the surface's W at 1.98 Å; the search also met a lower product of a reaction, at -2.08 eV in r²SCAN+rVV10; that product may have a partly filled band, so its energy may depend more than usual on the coverage; its class is unchecked against measurements", "r²SCAN+rVV10": -1.79, "rev-vdW-DF2": -2.17, "RPBE-D3": -1.8, "HSE06-D3": -1.7, "ωB97M-V": -1.57}], "agreement": {"margin": 0.05, "all methods": {"on_each_member's_sign": {"agree": 16, "disagree": 0}, "on_each_pair's_order": {"agree": 87, "disagree": 17, "too_close_to_tell": 16}}, "rev-vdW-DF2 against r²SCAN+rVV10": {"on_each_member's_sign": {"agree": 16, "disagree": 0}, "on_each_pair's_order": {"agree": 109, "disagree": 2, "too_close_to_tell": 9}, "mean_difference": -0.398, "mean_absolute_difference_as_percent_of_the_mean_size": 22.1, "mean_absolute_difference_in_changes_between_members_as_percent_of_their_mean_size": 35.1}, "RPBE-D3 against r²SCAN+rVV10": {"on_each_member's_sign": {"agree": 16, "disagree": 0}, "on_each_pair's_order": {"agree": 105, "disagree": 6, "too_close_to_tell": 9}, "mean_difference": -0.176, "mean_absolute_difference_as_percent_of_the_mean_size": 10.0, "mean_absolute_difference_in_changes_between_members_as_percent_of_their_mean_size": 27.3}, "HSE06-D3 against r²SCAN+rVV10": {"on_each_member's_sign": {"agree": 14, "disagree": 0}, "on_each_pair's_order": {"agree": 70, "disagree": 11, "too_close_to_tell": 10}, "mean_difference": 0.0679, "mean_absolute_difference_as_percent_of_the_mean_size": 8.0, "mean_absolute_difference_in_changes_between_members_as_percent_of_their_mean_size": 32.1}, "ωB97M-V against r²SCAN+rVV10": {"on_each_member's_sign": {"agree": 13, "disagree": 0}, "on_each_pair's_order": {"agree": 64, "disagree": 8, "too_close_to_tell": 6}, "mean_difference": 0.244, "mean_absolute_difference_as_percent_of_the_mean_size": 14.2, "mean_absolute_difference_in_changes_between_members_as_percent_of_their_mean_size": 33.7}}}]}